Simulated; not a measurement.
{"formula": "Pd3Pt2Al", "space_group": "Cmmm", "property": "orbital make-up of the electronic states", "method": {"name": "r²SCAN, with Löwdin's projections of the states", "program": "our DFT code", "known_error": "In our tests on 61 crystals, our DFT code and VASP agreed within 0.05 eV on a centre and 1 point on a share nine times in ten, but another choice of orbitals often changes a share by 10 to 60% of itself, and typically moves a centre by 0.1 eV, or by 0.3 for an early metal's d and 0.7 for a metal's p."}, "notes": ["Our DFT code projects the states on free atoms' orbitals, made orthogonal by Löwdin's method, and our own script averages over energy, so counts and shares are approximate.", "A shell's centre is the mean energy of the middle 80% of its filled states, over all its element's atoms, and its marks are the means around their 10% and 90% points. Its count includes its share of the bonds, so a formally empty shell has one too.", "Energies are from the Fermi level, and states are counted down to −12 eV, or −17 for Al 3p. A shell may have gaps between its marks, so its centre is a mean and needn't be a level. Weight in a distant band can pull a mark far out, and the centre too.", "Densities of states are of both spins, and are converged to about 5%, except beside narrow peaks and in dips. Those at the Fermi level are averaged over about 0.1 eV, so beside a steep edge they take in its tail.", "The rest of the states lies in shells that aren't named, such as most elements' outer s, or in no orbital, as between the atoms. Most metals' empty p shells aren't projected on, so their neighbours' counts and shares take in part of that weight.", "These states are calculated without spin–orbit coupling, which would split Pt 5d."], "values": {"filled_shells": {"Pd 4d": {"electrons_per_atom": 9.3, "centre_eV": -2.98, "lower_mark_eV": -5.3, "upper_mark_eV": -0.8}, "Pt 5d": {"electrons_per_atom": 9.0, "centre_eV": -3.11, "lower_mark_eV": -5.4, "upper_mark_eV": -0.8}, "Al 3p": {"electrons_per_atom": 2.0, "centre_eV": -4.32, "lower_mark_eV": -6.6, "upper_mark_eV": -1.4}}, "states_at_the_fermi_level_per_eV_per_atom": 0.72, "mean_states_per_eV_per_atom_in_ranges_from_the_fermi_level": {"−1.5 to 0 eV": 1.24, "−0.3 to 0 eV": 0.96, "0 to 0.3 eV": 0.6, "0 to 1.5 eV": 0.36}, "shares_at_the_fermi_level_percent": {"Pd 4d": 48, "Pt 5d": 37, "Al 3p": 3, "the rest": 11}, "states_at_the_fermi_level_per_eV_per_atom_of_its_element": {"Pd 4d": 0.7, "Pt 5d": 0.8, "Al 3p": 0.15}}, "structure": {"cell": {"a": 3.923, "b": 11.481, "c": 3.916}, "sites": [["Pd", "2a", 0, 0, 0], ["Pd", "4j", 0, 0.1623, 0.5], ["Pt", "4i", 0, 0.337, 0], ["Al", "2c", 0.5, 0, 0.5]], "relaxed_in": "r²SCAN", "starting_structure": "a guess, made by putting other elements into another crystal's structure, and relaxing or resizing it with learned potentials"}, "ground_state": {"method": "r²SCAN", "program": "our DFT code", "energy_above_hull_meV_per_atom": 9, "magnetic_order": "none"}, "notes_on_the_results": {"notes": ["Within 1.5 eV of the Fermi level the density of states, per eV and atom and averaged over about 0.1 eV, is highest (1.77) at −1.45 eV. Within 1.5 eV of the Fermi level it is lowest (0.22) at +1.40 eV."]}, "run_times": {"this_property": ["Our DFT code, r²SCAN single point with density of states (6 atoms, 900 k-points, 5,508-point k-mesh for the density of states): 20 s on 16 vCPUs (AMD EPYC)."]}}